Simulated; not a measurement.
{"formula": "Fr2KI3", "space_group": "P-3m1", "property": "a calculation that gave no result", "of": {"calculation": "a search for hops corrected in HSE06", "settings": {"ion": "K", "by": "interstitial", "directions": 1}}, "method": {"name": "a search for hops corrected in HSE06, for the crystal as relaxed in r²SCAN+rVV10", "program": "dft"}, "notes": ["The remaining notes are on the crystal's structure and ground state.", "Nearly all the compounds of Fr from which the hull is built are copies of like elements' compounds, so a missing competing phase is likelier than usual.", "The gap of a halide in r²SCAN+rVV10 is typically 25 to 35% too narrow, by our tests.", "With spin–orbit coupling a gap in r²SCAN+rVV10 is usually too narrow, so it needn't be nearer the real one than the gap without."], "structure": {"cell": {"a": 5.276, "c": 13.342}, "sites": [["Fr", "2d", "1/3", "2/3", 0.3196], ["K", "1a", 0, 0, 0], ["I", "1b", 0, 0, 0.5], ["I", "2d", "1/3", "2/3", 0.8612]], "relaxed_in": "r²SCAN+rVV10", "starting_structure": "a guess, made by putting other elements into another crystal's structure, with its cell estimated from like compounds, by learned potentials and a fit to DFT's volumes"}, "ground_state": {"method": "r²SCAN+rVV10", "program": "dft", "energy_above_hull_meV_per_atom": 47, "magnetic_order": "none"}, "notes_on_the_results": {"notes": ["No barrier is given for interstitial K, since DFT moves the saddle's atoms so far from the learned potential's places that it may be another one. The search ran in the learned potential PET-MAD, in a supercell of 54 atoms that repeats every 15.8 Å, with the crystal's lattice held. The interstitial is made by adding K⁺, against a uniform background charge. The lattice is r²SCAN+rVV10's, and HSE06's own could give another barrier. Nothing is added to HSE06 for the dispersion forces that the ground state's method has. r²SCAN+rVV10 by the DFT code ran first, and put the saddle that seems to limit the path at 0.23 eV above one form of the interstitial, which needn't be the lowest in r²SCAN+rVV10, with no correction for the cell's size. That isn't HSE06's value. In PET-MAD the perfect supercell is slightly unstable: relaxed from small random shifts, its atoms end up to 0.32 Å from their sites, and its energy falls by 0.9 meV per atom, or 0.05 eV in all. The hops are those of the distorted supercell, with one of each kind standing for the rest. As the potential relaxes it in this supercell, without DFT, the interstitial can rest in several forms. Form A is at (0.67, 0.33, 0.41), with 4 I at 3.28 to 3.31 Å and 4 Fr at 3.79 Å. Form B, which is 0.20 eV higher, is at (0.00, 0.00, 0.25), with 4 I at 3.27 to 3.31 Å, 3 Fr at 3.71 to 3.77 Å and 1 K at 3.68 Å. Form C, which is 0.29 eV higher, is at (0.33, 0.67, 0.13), with 4 I at 3.21 to 3.31 Å, 1 Fr at 3.63 Å and 3 K at 3.70 to 3.73 Å (1 atom of Fr has moved 1.1 Å). In HSE06, form A is the lowest, and form B is 0.08 eV higher and form C is 0.11 eV higher. Energies are counted from the interstitial's lowest form, and the potential's values, in the same supercell, are in brackets. Those values, all of the potential's other figures below and the lengths of the hops come from structures that the potential relaxed and DFT didn't. The interstitial's hops calculated in HSE06 are one from form C to form C, in which 2 atoms move together, by 3.44 and 3.44 Å, with its saddle at 0.12 eV (0.42); one from form B to form C, in which 2 atoms move together, by 3.47 and 3.34 Å, at 0.50 eV (0.43). The potential's own energies, on structures that it relaxed and DFT didn't, give 0.42 eV in this supercell. Taken as they stand, DFT's give a path in the ab plane at 0.12 eV. That figure fails a check, so it may be far off, and doesn't count as a value. No second potential knows these elements, so none checks it."]}, "run_times": {"this_calculation": ["HSE06 single point (6 atoms, 9 k-points): 6 s on 16 vCPUs (Intel Xeon).", "HSE06 single point, 14 runs (55 atoms, 1 k-point, charged cell): 90 s to 3.9 min each on 32 vCPUs, summing to 35 min.", "r²SCAN+rVV10 single point (6 atoms, 9 k-points): 13 s on 4 vCPUs (Intel Xeon).", "r²SCAN+rVV10 single point, 26 runs (55 atoms, 1 k-point, charged cell): 76 s to 4.5 min each on 16 vCPUs, summing to 64 min.", "The learned potential PET-MAD, relaxations and nudged elastic bands for an interstitial's hops (55 atoms, at least 9 paths, minima and saddles relaxed again with 325 atoms): 11 min on 16 vCPUs (Intel Xeon).", "The learned potential PET-MAD, finite-difference Hessian to precondition DFT's steps, 5 runs (55 atoms): 32 to 41 s each on 4 vCPUs (AMD EPYC), summing to 3.1 min.", "Together these used 39 vCPU-hours."]}}